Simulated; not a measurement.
{"material": "Fm-3m Cs₂PbCl₆(100) on Fm-3m CsH(100)", "family": "junctions of semiconductors and insulators", "design": {"substrate": "CsH", "film": "Cs2PbCl6", "fit": 1}, "method": "Our DFT code. r²SCAN+rVV10 with PAW at 480 eV and a dipole correction, on two stoichiometric slabs that meet at one interface, in vacuum. A metal's slab is about 12 Å thick, and another's about 18 to 22 Å, or less in the densest crystals. The learned potential PET-MAD, with D3, thins the strained film, relaxes each slab's far face, and searches the placings of a few stored endings. It moves a magnetic metal, and some other magnets, only as a whole, and those thin as a usual metal does. For up to three pairs of endings, DFT then relaxes up to 6 Å on each side of the interface, with the rest of the film rigid, and the same atoms of each slab alone. The values are those of the pair with the highest work of separation less the cost of its two cuts, which is the potential's less what the bare slabs gain in DFT. Band edges are the unstrained bulk crystals' in HSE06, plus spin–orbit shifts from r²SCAN in VASP where an element is as heavy as Cu (in a magnet, only with Se, Br, Te or I). They are lined up by the atoms' potentials in each slab's middle, and followed to the interface along any field there. Where a metal's carriers enter r²SCAN's own bands, they are read just behind the relaxed atoms. The crystals were relaxed once beforehand in VASP's r²SCAN+rVV10, and PET-MAD ranked their faces.", "check_against_measurements": {"summary": "The valence offsets were compared with published measurements on 103 pairs, whatever face was measured, and the conduction offsets on 40, many of them derived from measured gaps. They were 0.91 and 0.93 eV off (root mean square). Half of the valence offsets were within 0.38 eV, but 19 missed by over 1 eV, and the worst by 3.9 eV. Sorted afterwards, those with a face that is said to be made neutral by a partly filled plane, or with a warning of a field, did no better than predicting no change, and those with a gap of over 6 eV were about 1.2 eV off. The work and the dipole are unchecked. About a fifth of the library was added after this comparison: most of its magnets, ordered alloys and semimetals, every crystal of over 24 atoms, and those with Pr, Nd or a noble gas.", "properties": {"valence offset": {"bar": "missed, with a mean error in a change of 0.92 eV, against a bar of 0.35 and 1.76 for predicting no change", "least_change_taken_as_resolved": "0.95 eV"}, "conduction offset": {"bar": "missed, with a mean error in a change of 0.70 eV, against a bar of 0.35 and 1.42 for predicting no change", "least_change_taken_as_resolved": "0.95 eV"}}}, "known_limit": "Our DFT code often warns that a k-mesh, which is shifted off Γ, lacks the crystal's symmetry. For 107 bulk crystals with that warning, the HSE06 gaps were within 0.1 eV of VASP's. Its effect on the slabs is untested.", "no_result": "In the learned potential PET-MAD the two crystals' atoms mix at once, so the search found no abrupt interface.", "run_times": ["r²SCAN+rVV10 potentials and edges of a bulk crystal in our DFT code, 2 runs (2 to 9 atoms): 3 to 6 s each on 16 vCPUs (AMD EPYC).", "HSE06 band edges of a bulk crystal in our DFT code, 2 runs (2 to 9 atoms): 4 to 17 s each on 16 vCPUs (AMD EPYC, Intel Xeon)."]}